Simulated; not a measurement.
{"formula": "Sr2YZn6", "space_group": "P6/mmm", "property": "Bader charges", "method": {"name": "r²SCAN, with Bader's analysis of the density", "program": "our DFT code", "known_error": "In our tests on over 100 crystals, our DFT code's and VASP's mean charges of an element differed by 0.01 e in the median, and by about 0.3 e at most, in perchlorates, where our DFT code's match a calculation with all the electrons."}, "notes": ["A Bader charge is not an oxidation state: in a salt it's usually smaller, and in an alloy it also counts how the atoms share the space.", "Our own script averages the atoms' charges, and gives any maximum of the density on a bond between two like atoms of a non-metal or metalloid to those atoms.", "Electrons between the atoms, as in an electride, count as an atom's unless the density has a maximum there."], "values": {"mean_charges_e": {"Sr": 1.33, "Y": 1.65, "Zn": -0.72}, "mean_basin_volumes_Å3": {"Sr": 19.4, "Y": 18.4, "Zn": 24.9}}, "structure": {"cell": {"a": 7.782, "c": 3.943}, "sites": [["Sr", "2c", "1/3", "2/3", 0], ["Y", "1a", 0, 0, 0], ["Zn", "6k", 0.3272, 0, 0.5]], "relaxed_in": "r²SCAN", "starting_structure": "a guess, made by putting other elements into a known structure and scaling its cell"}, "ground_state": {"method": "r²SCAN", "program": "our DFT code", "energy_above_hull_meV_per_atom": 65, "magnetic_order": "none"}, "run_times": {"this_property": ["Our DFT code, r²SCAN single point with Bader charges (9 atoms, 637 k-points): 18 s on 4 vCPUs (AMD EPYC)."]}}